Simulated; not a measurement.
{"material": "Pm-3m SrZrO₃(100) on P-3m1 Pr₂O₂S(0001)", "family": "junctions of semiconductors and insulators", "design": {"substrate": "Pr2O2S", "film": "SrZrO3 Pm-3m", "fit": 1}, "method": "One abrupt interface between two stoichiometric slabs in vacuum, at 0 K, with the film strained to the substrate. Indices are on the axes of each space group's standard setting. Each crystal was relaxed beforehand in r²SCAN+rVV10 in VASP. The learned potential PET-MAD ranked its faces and endings, and with D3 chose the arrangement, and but for magnetic metals and some other magnets set the film's thinning and inner displacements and each slab's far face, which DFT holds as they are. r²SCAN+rVV10 in our DFT code (PAW, 480 eV, dipole correction) relaxed up to 6 Å on each side of the interface, and the same atoms of each slab alone, for up to three pairs of endings. The values are those of the pair with the highest work of separation less the cost of its two cuts, which is the potential's less what the bare slabs gain in DFT. Band edges are those of the unstrained bulk crystals in HSE06, plus any spin–orbit shift from r²SCAN in VASP, lined up by the atoms' potentials in each slab's middle, and followed to the interface along any field there.", "check_against_measurements": {"summary": "The valence offsets were compared with published measurements on 103 pairs, whatever face was measured, and the conduction offsets on 40, many of them derived from measured gaps. They were 0.91 and 0.93 eV off (root mean square). Half of the valence offsets were within 0.38 eV, but 19 missed by over 1 eV, and the worst by 3.9 eV. Sorted afterwards, those with a face that is said to be made neutral by a partly filled plane, or with a warning of a field, did no better than predicting no change, and those with a gap of over 6 eV were about 1.2 eV off. The work and the dipole are unchecked. About a fifth of the library was added after this comparison: most of its magnets, ordered alloys and semimetals, every crystal of over 24 atoms, and those with Pr, Nd or a noble gas.", "properties": {"valence offset": {"bar": "missed, with a mean error in a change of 0.92 eV, against a bar of 0.35 and 1.76 for predicting no change", "least_change_taken_as_resolved": "0.95 eV"}, "conduction offset": {"bar": "missed, with a mean error in a change of 0.70 eV, against a bar of 0.35 and 1.42 for predicting no change", "least_change_taken_as_resolved": "0.95 eV"}}}, "warnings": ["The 4f electrons of Pr are held in the core, as for a trivalent atom, by pslibrary's PAW files with an added f projector that was set by agreement with VASP.", "In real Pr₂O₂S, 4f levels can lie inside this gap, which may then be narrower by over 1 eV, with a higher valence edge, and neither code has them.", "Nothing tests how far the two crystals would react in time, or whether this interface could be grown. Other faces, endings or oxygen contents can give very different values."], "caution": "Some of these results are doubtful; see the notes after them.", "substrate": {"formula": "Pr2O2S", "space_group": "P-3m1", "lattice_lengths_A": [3.997, 3.997, 6.865], "face": "(0001)", "cells_in_the_ending": 1, "outer_planes_before_relaxing": "O, Pr at 0.6 Å, S at 2.5 Å", "on_the_relaxed_bare_face": "each element's outermost atom lies at a depth of 0.0 Å for O, 0.6 Å for Pr and 2.5 Å for S", "hse06_gap_eV": 3.88, "r2scan_rvv10_gap_without_spin_orbit_coupling_eV": 3.16, "spin_orbit_coupling_included": true, "bare_ionisation_energy_eV": 5.63, "bare_electron_affinity_eV": 1.76}, "film": {"formula": "SrZrO3", "space_group": "Pm-3m", "lattice_lengths_A": [4.14, 4.14, 4.14], "face": "(100)", "cells_in_the_ending": 1, "outer_planes_before_relaxing": "ZrO₂, SrO at 2.1 Å", "on_the_relaxed_bare_face": "each element's outermost atom lies at a depth of 0.0 Å for O, 0.3 Å for Zr and 2.2 Å for Sr", "note": "The lattice lengths are the unstrained crystal's, and the bare levels the strained film's.", "hse06_gap_eV": 4.85, "r2scan_rvv10_gap_without_spin_orbit_coupling_eV": 3.9, "spin_orbit_coupling_included": true, "bare_ionisation_energy_eV": 6.48, "bare_electron_affinity_eV": 1.64}, "fit": "5 cells of SrZrO₃(100) on 6 of Pr₂O₂S(0001), with [010] along [11-20], in 83.0 Å² and 215 atoms; the film is strained by +0.3% and −3.5% in the plane and +0.9% along its normal", "values": {"valence_offset_eV": -0.54, "conduction_offset_eV": 0.43, "work_of_separation_J_per_m2": 1.28, "shortest_distance_across_A": 2.07, "interface_dipole_eV": 0.31, "alignment": "straddling (type I), with the lower conduction edge in Pr₂O₂S and the higher valence edge in Pr₂O₂S"}, "standard_errors": {}, "definitions": {"valence_offset_eV": "The film's valence edge less the substrate's.", "conduction_offset_eV": "The film's conduction edge less the substrate's.", "work_of_separation_J_per_m2": "The energy to part the interface into two relaxed slabs, with the film still strained.", "shortest_distance_across_A": "The shortest distance between an atom of the substrate and one of the film.", "interface_dipole_eV": "How far joining raises the film's levels against the substrate's, from where a common vacuum level puts them."}, "search": ["the learned potential PET-MAD, with D3's dispersion, relaxed 32 placings of 2 pairs of endings, and has a work of separation of 1.32 J/m² for this one", "Pr₂O₂S ends, before relaxing and in one cell of its face, in O, Pr at 0.6 Å, S at 2.5 Å", "SrZrO₃ ends, before relaxing and in one cell of its face, in ZrO₂, SrO at 2.1 Å", "the potential has no spin, and was given La in place of Pr"], "other_endings": ["in the same DFT with SrZrO₃ ending in SrO, ZrO₂ at 2.1 Å, which ranks 0.19 J/m² behind: valence offset −1.03 eV, conduction offset −0.06 eV, dipole −1.53 eV and work of separation 1.08 J/m², with a bare ionisation energy of 5.13 eV for SrZrO₃ and Sr–O nearest across (its joined cell's furthest atom, of O, moved 0.84 Å)"], "bonding": "shortest distance across 2.07 Å (Zr–O, the film's atom first); contacts within 1.17 times their covalent radii and 0.7 Å of both atoms' shortest: Zr–O 4.8 per nm² at 2.07–2.20 Å, O–Pr 8.4 per nm² at 2.53–2.98 Å, Zr–Pr 1.2 per nm² at 3.50 Å", "structure": {"cell_A": [[3.997, 0.0, 0.0], [0.0, 20.769, 0.0], [0.0, 0.0, 53.76]], "symbols": "O Pr S Pr O O Pr S Pr O O Pr S Pr O O Pr S Pr O O Pr S Pr O O Pr S Pr O O Pr S Pr O O Pr S Pr O O Pr S Pr O O Pr S Pr O O Pr S Pr O O Pr S Pr O O Pr S Pr O O Pr S Pr O O Pr S Pr O O Pr S Pr O O Pr S Pr O O Pr S Pr O Sr O Zr O O Sr O Zr O O Sr O Zr O O Sr O Zr O O Sr O Zr O O Sr O Zr O O Sr O Zr O O Sr O Zr O O Sr O Zr O O Sr O Zr O O Sr O Zr O O Sr O Zr O O Sr O Zr O O Sr O Zr O O Sr O Zr O O Sr O Zr O O Sr O Zr O O Sr O Zr O O Sr O Zr O O Sr O Zr O O Sr O Zr O O Sr O Zr O O Sr O Zr O O Sr O Zr O O Sr O Zr O O", "substrate_atoms": 90, "positions_from_the_learned_potential_A": [[3.99, 2.3, 6.86], [1.99, 1.15, 7.45], [3.99, 0.0, 9.43], [3.99, 2.31, 11.4], [2.0, 1.15, 12.05], [-0.0, 2.31, 13.82], [2.0, 1.15, 14.45], [0.0, 0.0, 16.37], [-0.0, 2.31, 18.29], [2.0, 1.15, 18.91], [-0.0, 2.31, 20.69], [2.0, 1.16, 21.28], [3.99, 0.07, 23.2], [4.0, 2.37, 25.16], [2.0, 1.43, 26.02], [1.99, 5.77, 6.86], [3.99, 4.61, 7.45], [1.99, 3.46, 9.43], [1.99, 5.77, 11.4], [4.0, 4.62, 12.05], [2.0, 5.77, 13.82], [4.0, 4.62, 14.45], [2.0, 3.46, 16.37], [2.0, 5.77, 18.29], [4.0, 4.62, 18.91], [2.0, 5.77, 20.69], [3.99, 4.63, 21.31], [2.0, 3.38, 23.14], [2.0, 5.55, 25.05], [0.0, 4.55, 25.5], [3.99, 9.23, 6.86], [1.99, 8.07, 7.45], [3.99, 6.92, 9.43], [3.99, 9.23, 11.4], [2.0, 8.08, 12.05], [-0.0, 9.23, 13.82], [2.0, 8.08, 14.45], [4.0, 6.92, 16.37], [-0.0, 9.23, 18.29], [2.0, 8.08, 18.91], [-0.0, 9.23, 20.69], [2.0, 8.1, 21.36], [3.99, 7.01, 23.32], [0.01, 9.1, 25.66], [2.0, 7.58, 26.24], [1.99, 12.69, 6.86], [3.99, 11.54, 7.45], [1.99, 10.39, 9.43], [1.99, 12.69, 11.4], [4.0, 11.54, 12.05], [2.0, 12.69, 13.82], [4.0, 11.54, 14.45], [2.0, 10.38, 16.37], [2.0, 12.69, 18.29], [4.0, 11.54, 18.91], [2.0, 12.69, 20.69], [3.99, 11.51, 21.36], [1.99, 10.38, 23.26], [2.0, 12.69, 25.23], [2.0, 10.49, 26.13], [3.99, 16.15, 6.86], [1.99, 15.0, 7.45], [3.99, 13.85, 9.43], [3.99, 16.15, 11.4], [2.0, 15.0, 12.05], [-0.0, 16.15, 13.82], [2.0, 15.0, 14.45], [4.0, 13.85, 16.37], [-0.0, 16.15, 18.29], [2.0, 15.0, 18.91], [-0.0, 16.15, 20.69], [2.0, 14.99, 21.36], [0.0, 13.78, 23.46], [4.0, 16.55, 25.82], [2.0, 14.9, 25.96], [1.99, 19.61, 6.86], [3.99, 18.46, 7.45], [1.99, 17.31, 9.43], [1.99, 19.61, 11.4], [-0.0, 18.46, 12.05], [2.0, 19.61, 13.82], [-0.0, 18.46, 14.45], [2.0, 17.31, 16.37], [2.0, 19.61, 18.29], [-0.0, 18.46, 18.91], [2.0, 19.61, 20.69], [3.99, 18.46, 21.35], [1.99, 17.34, 23.44], [1.99, 19.8, 25.08], [3.99, 18.95, 25.87], [0.01, 4.55, 46.67], [2.0, 2.02, 46.9], [2.0, 2.28, 44.85], [0.0, 2.02, 44.76], [2.0, 4.27, 44.81], [4.0, 4.48, 42.67], [2.0, 2.16, 42.72], [2.0, 2.28, 40.65], [0.0, 2.28, 40.65], [2.0, 4.35, 40.65], [0.0, 4.35, 38.56], [2.0, 2.28, 38.56], [2.0, 2.28, 36.47], [0.0, 2.28, 36.47], [2.0, 4.35, 36.47], [0.0, 4.35, 34.38], [2.0, 2.28, 34.38], [2.0, 2.34, 32.26], [0.0, 2.05, 32.36], [2.01, 4.34, 32.56], [4.0, 4.47, 29.64], [2.0, 2.54, 30.12], [2.0, 2.17, 28.07], [0.0, 2.43, 27.81], [2.0, 4.58, 27.93], [0.01, 0.4, 46.67], [2.0, 18.64, 46.9], [2.0, 18.89, 44.85], [0.0, 18.64, 44.76], [2.0, 0.12, 44.81], [4.0, 0.33, 42.67], [2.0, 18.78, 42.72], [2.0, 18.89, 40.65], [0.0, 18.89, 40.65], [2.0, 0.2, 40.65], [0.0, 0.2, 38.56], [2.0, 18.89, 38.56], [2.0, 18.89, 36.47], [0.0, 18.89, 36.47], [2.0, 0.2, 36.47], [0.0, 0.2, 34.38], [2.0, 18.89, 34.38], [2.0, 18.86, 32.32], [0.0, 18.93, 32.25], [2.0, 0.16, 32.02], [0.0, 0.28, 30.33], [2.0, 18.14, 30.33], [2.0, 18.85, 28.46], [0.01, 18.94, 28.86], [2.0, 0.18, 28.61], [0.01, 17.01, 46.67], [2.0, 14.48, 46.9], [2.0, 14.74, 44.85], [0.0, 14.48, 44.76], [2.0, 16.74, 44.81], [4.0, 16.94, 42.67], [2.0, 14.63, 42.72], [2.0, 14.74, 40.65], [0.0, 14.74, 40.65], [2.0, 16.81, 40.65], [0.0, 16.81, 38.56], [2.0, 14.74, 38.56], [2.0, 14.74, 36.47], [0.0, 14.74, 36.47], [2.0, 16.81, 36.47], [0.0, 16.81, 34.38], [2.0, 14.74, 34.38], [2.0, 14.75, 32.35], [0.0, 14.73, 32.11], [2.01, 16.78, 32.61], [0.0, 16.72, 30.37], [2.0, 14.78, 30.14], [2.0, 14.8, 28.04], [0.0, 15.31, 28.09], [2.0, 17.17, 27.31], [0.01, 12.86, 46.67], [2.0, 10.33, 46.9], [2.0, 10.59, 44.85], [0.0, 10.33, 44.76], [2.0, 12.58, 44.81], [4.0, 12.79, 42.67], [2.0, 10.47, 42.72], [2.0, 10.58, 40.65], [0.0, 10.58, 40.65], [2.0, 12.66, 40.65], [0.0, 12.66, 38.56], [2.0, 10.58, 38.56], [2.0, 10.58, 36.47], [0.0, 10.58, 36.47], [2.0, 12.66, 36.47], [0.0, 12.66, 34.38], [2.0, 10.58, 34.38], [2.0, 10.62, 32.29], [0.0, 10.73, 32.13], [2.0, 12.72, 32.54], [0.0, 12.75, 30.4], [2.0, 11.23, 30.2], [2.0, 10.59, 28.25], [0.0, 10.34, 27.92], [2.0, 12.81, 27.79], [0.01, 8.7, 46.67], [2.0, 6.17, 46.9], [2.0, 6.43, 44.85], [0.0, 6.18, 44.76], [2.0, 8.43, 44.81], [4.0, 8.63, 42.67], [2.0, 6.32, 42.72], [2.0, 6.43, 40.65], [0.0, 6.43, 40.65], [2.0, 8.51, 40.65], [0.0, 8.51, 38.56], [2.0, 6.43, 38.56], [2.0, 6.43, 36.47], [0.0, 6.43, 36.47], [2.0, 8.51, 36.47], [0.0, 8.51, 34.38], [2.0, 6.43, 34.38], [2.0, 6.39, 32.29], [0.0, 6.69, 32.42], [2.0, 8.59, 32.19], [0.0, 8.41, 30.37], [2.0, 6.17, 30.27], [2.0, 6.69, 28.19], [0.0, 6.74, 28.44], [2.0, 8.68, 28.94]], "relaxed_positions_A": [[3.99, 2.3, 6.86], [1.99, 1.15, 7.45], [3.99, 0.0, 9.43], [3.99, 2.31, 11.4], [2.0, 1.15, 12.05], [0.0, 2.31, 13.82], [2.0, 1.15, 14.45], [0.0, 0.0, 16.37], [0.0, 2.31, 18.29], [2.0, 1.15, 18.91], [0.0, 2.31, 20.69], [2.0, 1.17, 21.27], [4.0, 0.07, 23.16], [4.0, 2.38, 25.1], [2.0, 1.4, 25.91], [1.99, 5.77, 6.86], [3.99, 4.61, 7.45], [1.99, 3.46, 9.43], [1.99, 5.77, 11.4], [4.0, 4.62, 12.05], [2.0, 5.77, 13.82], [4.0, 4.62, 14.45], [2.0, 3.46, 16.37], [2.0, 5.77, 18.29], [4.0, 4.62, 18.91], [2.0, 5.77, 20.69], [4.0, 4.62, 21.3], [2.0, 3.38, 23.11], [2.0, 5.57, 25.0], [0.0, 4.56, 25.43], [3.99, 9.23, 6.86], [1.99, 8.07, 7.45], [3.99, 6.92, 9.43], [3.99, 9.23, 11.4], [2.0, 8.08, 12.05], [0.0, 9.23, 13.82], [2.0, 8.08, 14.45], [4.0, 6.92, 16.37], [0.0, 9.23, 18.29], [2.0, 8.08, 18.91], [0.0, 9.23, 20.69], [2.0, 8.09, 21.34], [4.0, 7.01, 23.27], [0.0, 9.14, 25.53], [2.0, 7.61, 26.17], [1.99, 12.69, 6.86], [3.99, 11.54, 7.45], [1.99, 10.39, 9.43], [1.99, 12.69, 11.4], [4.0, 11.54, 12.05], [2.0, 12.69, 13.82], [4.0, 11.54, 14.45], [2.0, 10.38, 16.37], [2.0, 12.69, 18.29], [4.0, 11.54, 18.91], [2.0, 12.69, 20.69], [4.0, 11.5, 21.33], [2.0, 10.36, 23.22], [2.0, 12.72, 25.14], [2.0, 10.53, 26.05], [3.99, 16.15, 6.86], [1.99, 15.0, 7.45], [3.99, 13.85, 9.43], [3.99, 16.15, 11.4], [2.0, 15.0, 12.05], [0.0, 16.15, 13.82], [2.0, 15.0, 14.45], [4.0, 13.85, 16.37], [0.0, 16.15, 18.29], [2.0, 15.0, 18.91], [0.0, 16.15, 20.69], [2.0, 15.0, 21.34], [0.0, 13.76, 23.41], [4.0, 16.58, 25.78], [2.0, 14.93, 25.88], [1.99, 19.61, 6.86], [3.99, 18.46, 7.45], [1.99, 17.31, 9.43], [1.99, 19.61, 11.4], [0.0, 18.46, 12.05], [2.0, 19.61, 13.82], [0.0, 18.46, 14.45], [2.0, 17.31, 16.37], [2.0, 19.61, 18.29], [0.0, 18.46, 18.91], [2.0, 19.61, 20.69], [4.0, 18.47, 21.34], [2.0, 17.36, 23.39], [2.0, 19.81, 25.04], [4.0, 18.98, 25.86], [0.01, 4.54, 46.61], [2.0, 2.01, 46.83], [2.0, 2.27, 44.78], [0.0, 2.01, 44.7], [2.0, 4.26, 44.75], [4.0, 4.47, 42.61], [2.0, 2.15, 42.66], [2.0, 2.26, 40.58], [0.0, 2.26, 40.58], [2.0, 4.34, 40.58], [0.0, 4.34, 38.5], [2.0, 2.26, 38.5], [2.0, 2.26, 36.41], [0.0, 2.26, 36.41], [2.0, 4.34, 36.41], [0.0, 4.34, 34.32], [2.0, 2.26, 34.32], [2.0, 2.33, 32.19], [0.0, 2.04, 32.28], [2.0, 4.33, 32.49], [4.0, 4.48, 29.53], [2.0, 2.53, 30.03], [2.0, 2.15, 27.98], [0.0, 2.42, 27.69], [2.0, 4.62, 27.82], [0.01, 0.38, 46.61], [2.0, 18.62, 46.83], [2.0, 18.88, 44.78], [0.0, 18.63, 44.7], [2.0, 0.11, 44.75], [4.0, 0.31, 42.61], [2.0, 18.77, 42.66], [2.0, 18.88, 40.58], [0.0, 18.88, 40.58], [2.0, 0.19, 40.58], [0.0, 0.19, 38.5], [2.0, 18.88, 38.5], [2.0, 18.88, 36.41], [0.0, 18.88, 36.41], [2.0, 0.19, 36.41], [0.0, 0.19, 34.32], [2.0, 18.88, 34.32], [2.0, 18.85, 32.25], [0.0, 18.95, 32.23], [2.0, 0.15, 31.95], [0.0, 0.27, 30.28], [2.0, 18.14, 30.27], [2.0, 18.85, 28.4], [0.0, 18.93, 28.81], [2.0, 0.17, 28.54], [0.01, 17.0, 46.61], [2.0, 14.47, 46.83], [2.0, 14.73, 44.78], [0.0, 14.47, 44.7], [2.0, 16.72, 44.75], [4.0, 16.93, 42.61], [2.0, 14.61, 42.66], [2.0, 14.73, 40.58], [0.0, 14.73, 40.58], [2.0, 16.8, 40.58], [0.0, 16.8, 38.5], [2.0, 14.73, 38.5], [2.0, 14.73, 36.41], [0.0, 14.73, 36.41], [2.0, 16.8, 36.41], [0.0, 16.8, 34.32], [2.0, 14.73, 34.32], [2.0, 14.74, 32.28], [0.0, 14.72, 32.03], [2.0, 16.77, 32.54], [0.0, 16.71, 30.32], [2.0, 14.78, 30.06], [2.0, 14.79, 27.95], [0.0, 15.34, 28.01], [2.0, 17.21, 27.2], [0.01, 12.84, 46.61], [2.0, 10.32, 46.83], [2.0, 10.57, 44.78], [0.0, 10.32, 44.7], [2.0, 12.57, 44.75], [4.0, 12.77, 42.61], [2.0, 10.46, 42.66], [2.0, 10.57, 40.58], [0.0, 10.57, 40.58], [2.0, 12.65, 40.58], [0.0, 12.65, 38.5], [2.0, 10.57, 38.5], [2.0, 10.57, 36.41], [0.0, 10.57, 36.41], [2.0, 12.65, 36.41], [0.0, 12.65, 34.32], [2.0, 10.57, 34.32], [2.0, 10.62, 32.22], [0.0, 10.72, 32.04], [2.0, 12.71, 32.5], [0.0, 12.75, 30.32], [2.0, 11.25, 30.12], [2.0, 10.57, 28.17], [0.0, 10.27, 27.83], [2.0, 12.81, 27.69], [0.01, 8.69, 46.61], [2.0, 6.16, 46.83], [2.0, 6.42, 44.78], [0.0, 6.16, 44.7], [2.0, 8.42, 44.75], [4.0, 8.62, 42.61], [2.0, 6.31, 42.66], [2.0, 6.42, 40.58], [0.0, 6.42, 40.58], [2.0, 8.49, 40.58], [0.0, 8.49, 38.5], [2.0, 6.42, 38.5], [2.0, 6.42, 36.41], [0.0, 6.42, 36.41], [2.0, 8.49, 36.41], [0.0, 8.49, 34.32], [2.0, 6.42, 34.32], [2.0, 6.37, 32.23], [0.0, 6.68, 32.36], [2.0, 8.58, 32.15], [0.0, 8.4, 30.32], [2.0, 6.17, 30.21], [2.0, 6.72, 28.11], [0.0, 6.74, 28.39], [2.0, 8.68, 28.91]], "largest_force_eV_per_A": 0.029}, "notes_on_the_results": {"warnings": ["In the slab of SrZrO₃, the elements' potentials have shifted from the bulk's by amounts that differ by 0.29 eV, and their mean places its edges.", "The joined cell has rearranged, moving an atom of O in Pr₂O₂S by 2.2 Å, and another search could end elsewhere."]}, "run_times": ["structure search with the learned potential PET-MAD and D3 (215 atoms): 729 s on 16 vCPUs (AMD EPYC).", "r²SCAN+rVV10 potentials and edges of a bulk crystal in our DFT code, 2 runs (5 atoms): 4 to 5 s each on 16 vCPUs (AMD EPYC).", "HSE06 band edges of a bulk crystal in our DFT code (5 atoms): 16 s on 16 vCPUs (AMD EPYC).", "HSE06 band edges of a bulk crystal in our DFT code (5 atoms): 7 s on 16 vCPUs (AMD EPYC).", "r²SCAN+rVV10 relaxation of a slab in our DFT code, 5 runs (90 to 215 atoms): 107 to 2,050 s each on 16 vCPUs (Intel Xeon).", "r²SCAN+rVV10 single point of a slab in our DFT code, 2 runs (215 atoms): 235 to 400 s each on 60 vCPUs (Intel Xeon).", "r²SCAN+rVV10 single point of a slab in our DFT code, 3 runs (90 to 125 atoms): 58 to 288 s each on 16 vCPUs (Intel Xeon)."]}